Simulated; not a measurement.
{"material": "F-43m ZnTe(110) on I-42d CuAlTe₂(110)", "family": "junctions of semiconductors and insulators", "design": {"substrate": "CuAlTe2", "film": "ZnTe", "fit": 1}, "method": "One abrupt interface between two stoichiometric slabs in vacuum, at 0 K, with the film strained to the substrate. Indices are on the axes of each space group's standard setting. Each crystal was relaxed beforehand in r²SCAN+rVV10 in VASP. The learned potential PET-MAD ranked its faces and endings, and with D3 chose the arrangement, and but for magnetic metals and some other magnets set the film's thinning and inner displacements and each slab's far face, which DFT holds as they are. r²SCAN+rVV10 in our DFT code (PAW, 480 eV, dipole correction) relaxed up to 6 Å on each side of the interface, and the same atoms of each slab alone, for up to three pairs of endings. The values are those of the pair with the highest work of separation less the cost of its two cuts, which is the potential's less what the bare slabs gain in DFT. Band edges are those of the unstrained bulk crystals in HSE06, plus any spin–orbit shift from r²SCAN in VASP, lined up by the atoms' potentials in each slab's middle, and followed to the interface along any field there.", "check_against_measurements": {"summary": "The valence offsets were compared with published measurements on 103 pairs, whatever face was measured, and the conduction offsets on 40, many of them derived from measured gaps. They were 0.91 and 0.93 eV off (root mean square). Half of the valence offsets were within 0.38 eV, but 19 missed by over 1 eV, and the worst by 3.9 eV. Sorted afterwards, those with a face that is said to be made neutral by a partly filled plane, or with a warning of a field, did no better than predicting no change, and those with a gap of over 6 eV were about 1.2 eV off. The work and the dipole are unchecked. About a fifth of the library was added after this comparison: most of its magnets, ordered alloys and semimetals, every crystal of over 24 atoms, and those with Pr, Nd or a noble gas.", "properties": {"valence offset": {"bar": "missed, with a mean error in a change of 0.92 eV, against a bar of 0.35 and 1.76 for predicting no change", "least_change_taken_as_resolved": "0.95 eV"}, "conduction offset": {"bar": "missed, with a mean error in a change of 0.70 eV, against a bar of 0.35 and 1.42 for predicting no change", "least_change_taken_as_resolved": "0.95 eV"}}}, "known_limit": "Our DFT code often warns that a k-mesh, which is shifted off Γ, lacks the crystal's symmetry. For 107 bulk crystals with that warning, the HSE06 gaps were within 0.1 eV of VASP's. Its effect on the slabs is untested.", "warnings": ["Nothing tests how far the two crystals would react in time, or whether this interface could be grown. Other faces, endings or oxygen contents can give very different values."], "substrate": {"formula": "CuAlTe2", "space_group": "I-42d", "lattice_lengths_A": [6.017, 6.017, 11.96], "face": "(110)", "cells_in_the_ending": 1, "outer_planes_before_relaxing": "CuAlTe₂, CuAlTe₂ at 2.2 Å", "on_the_relaxed_bare_face": "each element's outermost atom lies at a depth of 0.0 Å for Te, 1.0 Å for Cu and 1.2 Å for Al", "hse06_gap_eV": 2.11, "r2scan_rvv10_gap_without_spin_orbit_coupling_eV": 1.69, "spin_orbit_coupling_included": true, "bare_ionisation_energy_eV": 5.33, "bare_electron_affinity_eV": 3.22}, "film": {"formula": "ZnTe", "space_group": "F-43m", "lattice_lengths_A": [6.085, 6.085, 6.085], "face": "(110)", "cells_in_the_ending": 1, "outer_planes_before_relaxing": "ZnTe, ZnTe at 2.2 Å", "on_the_relaxed_bare_face": "each element's outermost atom lies at a depth of 0.0 Å for Te and 0.7 Å for Zn", "note": "The lattice lengths are the unstrained crystal's, and the bare levels the strained film's.", "hse06_gap_eV": 2.03, "r2scan_rvv10_gap_without_spin_orbit_coupling_eV": 1.83, "spin_orbit_coupling_included": true, "bare_ionisation_energy_eV": 5.35, "bare_electron_affinity_eV": 3.32}, "fit": "2 cells of ZnTe(110) on 1 of CuAlTe₂(110), with [1-12] along [1-11], in 50.9 Å² and 72 atoms; the film is strained by −1.1% and −1.7% in the plane and +1.2% along its normal", "values": {"valence_offset_eV": -0.17, "conduction_offset_eV": -0.24, "work_of_separation_J_per_m2": 0.94, "shortest_distance_across_A": 2.54, "interface_dipole_eV": -0.14, "alignment": "staggered (type II), with the lower conduction edge in ZnTe and the higher valence edge in CuAlTe₂"}, "standard_errors": {}, "definitions": {"valence_offset_eV": "The film's valence edge less the substrate's.", "conduction_offset_eV": "The film's conduction edge less the substrate's.", "work_of_separation_J_per_m2": "The energy to part the interface into two relaxed slabs, with the film still strained.", "shortest_distance_across_A": "The shortest distance between an atom of the substrate and one of the film.", "interface_dipole_eV": "How far joining raises the film's levels against the substrate's, from where a common vacuum level puts them."}, "search": ["the learned potential PET-MAD, with D3's dispersion, relaxed 32 placings, and has a work of separation of 0.98 J/m² for this one", "CuAlTe₂ ends, before relaxing and in one cell of its face, in CuAlTe₂, CuAlTe₂ at 2.2 Å", "ZnTe ends, before relaxing and in one cell of its face, in ZnTe, ZnTe at 2.2 Å"], "other_endings": [], "bonding": "shortest distance across 2.54 Å (Te–Cu, the film's atom first); contacts within 1.17 times their covalent radii and 0.7 Å of both atoms' shortest: Te–Cu 2.0 per nm² at 2.54 Å, Zn–Te 3.9 per nm² at 2.60–2.67 Å, Te–Al 2.0 per nm² at 2.64 Å", "structure": {"cell_A": [[7.339, 0.0, 0.0], [-2.406, 6.934, 0.0], [0.0, 0.0, 50.4]], "symbols": "Te Cu Al Te Te Cu Al Te Te Cu Al Te Te Cu Al Te Te Cu Al Te Te Cu Al Te Te Cu Al Te Te Cu Al Te Te Cu Al Te Zn Te Zn Te Zn Te Zn Te Zn Te Zn Te Zn Te Zn Te Zn Te Zn Te Zn Te Zn Te Zn Te Zn Te Zn Te Zn Te Zn Te Zn Te", "substrate_atoms": 36, "positions_from_the_learned_potential_A": [[2.34, 6.09, 6.98], [6.93, 0.31, 7.68], [1.87, 3.65, 7.77], [-0.09, 2.57, 6.64], [-1.19, 6.0, 9.16], [-0.84, 3.4, 8.93], [3.65, 0.07, 9.15], [3.84, 2.68, 9.17], [0.06, 2.6, 11.23], [2.49, 3.47, 11.22], [4.92, 6.9, 11.28], [2.44, 6.05, 11.31], [3.66, 2.57, 13.36], [1.26, 6.93, 13.39], [-1.2, 3.47, 13.39], [-1.17, 6.1, 13.43], [2.5, 6.1, 15.48], [-2.41, 6.93, 15.52], [2.47, 3.47, 15.52], [-0.01, 2.57, 15.56], [-1.21, 6.04, 17.61], [-1.2, 3.47, 17.65], [1.26, 6.93, 17.65], [3.71, 2.63, 17.69], [0.04, 2.62, 19.74], [2.47, 3.46, 19.78], [4.93, 6.93, 19.77], [2.46, 6.04, 19.8], [3.66, 2.56, 21.87], [1.27, 6.92, 21.89], [6.12, 3.48, 21.88], [-1.16, 6.1, 21.92], [2.49, 6.12, 23.99], [4.91, 6.88, 24.0], [2.49, 3.54, 24.02], [0.03, 2.54, 24.02], [5.76, 3.74, 43.01], [-1.34, 6.18, 43.76], [-2.38, 6.91, 41.46], [0.01, 2.6, 41.34], [1.26, 6.93, 39.17], [-1.22, 6.08, 39.22], [-2.4, 6.92, 37.03], [0.0, 2.6, 37.03], [-1.2, 3.46, 34.85], [-1.2, 6.07, 34.85], [-2.4, 6.92, 32.67], [0.0, 2.6, 32.67], [-1.2, 3.46, 30.51], [-1.2, 6.07, 30.51], [-2.37, 6.9, 28.32], [-0.01, 2.59, 28.33], [-1.19, 3.54, 26.19], [-1.24, 6.11, 26.12], [3.29, 0.27, 43.01], [3.53, 2.71, 43.76], [2.49, 3.44, 41.46], [2.48, 6.07, 41.34], [6.13, 3.46, 39.17], [3.66, 2.62, 39.22], [2.47, 3.46, 37.03], [2.47, 6.07, 37.03], [1.27, 6.92, 34.85], [3.67, 2.6, 34.85], [2.47, 3.46, 32.67], [2.47, 6.07, 32.67], [1.27, 6.92, 30.51], [3.67, 2.6, 30.5], [2.45, 3.48, 28.35], [2.48, 6.08, 28.34], [1.24, 6.84, 26.16], [3.68, 2.58, 26.16]], "relaxed_positions_A": [[2.34, 6.09, 6.98], [6.93, 0.31, 7.68], [1.87, 3.65, 7.77], [-0.09, 2.57, 6.64], [-1.19, 6.0, 9.16], [-0.84, 3.4, 8.93], [3.65, 0.07, 9.15], [3.84, 2.68, 9.17], [0.06, 2.6, 11.23], [2.49, 3.47, 11.22], [4.92, 6.9, 11.28], [2.44, 6.05, 11.31], [3.66, 2.57, 13.36], [1.26, 6.93, 13.39], [-1.2, 3.47, 13.39], [-1.17, 6.1, 13.43], [2.5, 6.1, 15.48], [-2.41, 6.93, 15.52], [2.47, 3.47, 15.52], [-0.01, 2.57, 15.56], [-1.21, 6.04, 17.61], [-1.2, 3.47, 17.65], [1.26, 6.93, 17.65], [3.71, 2.63, 17.69], [0.03, 2.63, 19.74], [2.47, 3.46, 19.78], [4.93, 6.93, 19.77], [2.46, 6.03, 19.8], [3.65, 2.55, 21.88], [1.27, 6.91, 21.89], [6.11, 3.48, 21.88], [-1.16, 6.1, 21.92], [2.49, 6.13, 23.99], [4.92, 6.88, 24.01], [2.49, 3.55, 24.02], [0.03, 2.54, 24.02], [5.76, 3.74, 43.02], [-1.34, 6.18, 43.77], [-2.38, 6.91, 41.47], [0.01, 2.6, 41.35], [1.26, 6.93, 39.18], [-1.22, 6.08, 39.23], [-2.4, 6.92, 37.04], [-0.0, 2.6, 37.04], [-1.2, 3.46, 34.86], [-1.2, 6.07, 34.86], [-2.4, 6.92, 32.68], [-0.0, 2.6, 32.68], [-1.2, 3.46, 30.51], [-1.2, 6.07, 30.52], [-2.37, 6.9, 28.33], [-0.01, 2.59, 28.33], [-1.19, 3.54, 26.19], [-1.24, 6.11, 26.13], [3.29, 0.27, 43.02], [3.53, 2.71, 43.77], [2.49, 3.44, 41.47], [2.48, 6.07, 41.35], [6.13, 3.46, 39.18], [3.66, 2.62, 39.23], [2.47, 3.46, 37.04], [2.47, 6.07, 37.04], [1.27, 6.92, 34.86], [3.67, 2.6, 34.86], [2.47, 3.46, 32.68], [2.47, 6.07, 32.68], [1.27, 6.92, 30.52], [3.67, 2.6, 30.51], [2.45, 3.48, 28.35], [2.47, 6.08, 28.35], [1.24, 6.83, 26.16], [3.68, 2.57, 26.17]], "largest_force_eV_per_A": 0.012}, "run_times": ["structure search with the learned potential PET-MAD and D3 (72 atoms): 182 s on 16 vCPUs (AMD EPYC).", "r²SCAN+rVV10 potentials and edges of a bulk crystal in our DFT code, 2 runs (2 to 8 atoms): 4 to 8 s each on 16 vCPUs (AMD EPYC).", "HSE06 band edges of a bulk crystal in our DFT code, 2 runs (2 to 8 atoms): 17 to 26 s each on 16 vCPUs (AMD EPYC, Intel Xeon).", "r²SCAN+rVV10 relaxation of a slab in our DFT code, 3 runs (36 to 72 atoms): 15 to 77 s each on 16 vCPUs (AMD EPYC).", "r²SCAN+rVV10 single point of a slab in our DFT code, 3 runs (36 to 72 atoms): 27 to 131 s each on 16 vCPUs (AMD EPYC)."]}